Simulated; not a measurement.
{"property": "how strain changes a point defect's energies", "host": "zinc-blende GaAs", "formula": "GaAs", "defect": "Ga on a site of As paired with O on a site of As", "symbol": "Ga_As–O_As", "method": "Plane-wave PAW DFT, in a supercell of 256 sites with one k-point away from Γ, Gaussian smearing of 0.01 eV and no symmetry, at 0 K and without vibrations, dispersion or spin–orbit coupling. Each charge starts from its own lowest site, structure and spin, which a search of many sites, rebonded shapes and random moves had found in r²SCAN and HSE06, without strain and with an older build. Other low shapes or spins were tried again here, and any that came lower was taken. HSE06 relaxed the atoms to 0.005 eV/Å without strain, and to 0.01 at each strain of the series. DD-r²SCAN and r²SCAN each moved the atoms again, without strain. Each method has its own lattice and elastic constants, and its cutoff's middle is 510 eV in HSE06, 570 eV in DD-r²SCAN and 570 eV in r²SCAN. DD-r²SCAN is a dielectric-dependent global hybrid on r²SCAN, whose 8.6% of exact exchange is the inverse of r²SCAN's optical permittivity. G₀W₀ gives only the slope of the host's gap, on r²SCAN's orbitals and lattice and among 6×6×6 k-points, and warned that its gap or screening isn't converged. Each relaxed cell was searched for lower electronic states, with an open shell's net spin held. A strained one starts from the unstrained structure and magnetic order, so another form may come lower under strain. Dipoles come from the stress less the perfect supercell's, averaged over the defect's own symmetry. Charged formation energies have Kumagai and Oba's correction, with r²SCAN's static permittivity and its slope in the strain. Their dipoles take the band edge's own slope, in place of the program's estimated offset.", "known_error": "Against measurements, and as a share of their mean size, HSE06 missed the volumes of 12 dopants in Si, Ge, GaAs and diamond by 20% on average, the pressure shifts of 16 levels in Si, Ge, GaAs and InP by 19%, and the traceless dipoles of 6 defects in Si and diamond by 26%, with every clear sign right. Most of those levels' shifts are largely the band's own. No other host was checked, and so no oxide or nitride.", "definitions": "Strain and stress are positive in tension. The conventional cell's a lies along x and its b in the plane of x and y, and tensors are listed as xx, yy, zz, yz, xz and xy. The elastic dipole is minus the formation energy's slope in the strain, with the atoms' chemical potentials fixed. The relaxation volume is that energy's slope in the pressure, where 1 Å³ is 6.24 meV/GPa. It's the crystal's change of volume at a fixed number of sites. An atom's listed neighbours are only its nearest, and may leave out bonds that are over about a tenth longer. A charged defect's values depend on where its electrons go, and have the Fermi level tied to the valence band's top unless they name the conduction band. Where a strain splits either edge, dipoles and slopes take its mean, while the series takes the highest valence state and the lowest conduction one. Under biaxial strain the crystal is a film on the named plane with a free face, and under uniaxial stress a bar along the named direction with free sides, both by linear elasticity. Planes or directions that are alike in HSE06 are listed apart where another method tells them apart. They may be alike only by chance. Otherwise that method's state has less symmetry, or a slight distortion was averaged away in HSE06, and then which of them is singled out is arbitrary. Slopes are for the printed orientation under each equivalent plane or direction. The series takes at each sign the one that lowers the energy most, as if the defect could turn. Each charge is oriented and turned by itself, so the difference of two charges' printed slopes needn't be a level's.", "notes": ["At the charge +1: Another spin lay close in the search, so the spin is uncertain.", "At a biaxial strain of +1% in HSE06, the charge +1 may have changed its form, as an atom moved 0.34 Å.", "At a biaxial strain of +2% in HSE06, the charge +1 may have changed its form, as an atom moved 0.48 Å.", "At a uniaxial strain of -1% in HSE06, the charge +1 may have changed its form, as an atom moved 0.36 Å."], "host_crystal": {"space_group": "F-43m", "a_b_c_Å": {"HSE06": [5.683, 5.683, 5.683], "DD-r²SCAN": [5.658, 5.658, 5.658], "r²SCAN": [5.668, 5.668, 5.668]}, "volume_per_atom_Å3": {"HSE06": 22.95, "DD-r²SCAN": 22.64, "r²SCAN": 22.76}, "bulk_modulus_GPa": {"HSE06": 72, "DD-r²SCAN": 75, "r²SCAN": 72}, "elastic_constants_in_HSE06_GPa": {"C11": 117, "C12": 50, "C44": 60}, "band_gap_eV": {"HSE06": 1.29, "DD-r²SCAN": 1.4, "r²SCAN": 0.96}, "gap_under_pressure_meV_per_GPa": {"HSE06": 118.0, "DD-r²SCAN": 113.3, "r²SCAN": 110.7, "G₀W₀": 123.9}, "dipole_to_add_per_unit_charge_for_the_conduction_band_in_HSE06_eV": [8.5, 8.5, 8.5, 0.0, 0.0, 0.0]}, "states": [{"charge": 1, "net_spin_μB": 0, "structure_in_HSE06": {"point_group_within_0.04_Å": "1", "in_words": "One O has 3 Ga at 1.98 to 2.00 Å, and lies 0.58 Å from a site of As, which in the perfect crystal has 4 neighbours at a mean 2.46 Å. One Ga has 3 Ga at 2.40 to 2.50 Å, and lies 0.32 Å from a site of As, which in the perfect crystal has 4 neighbours at a mean 2.46 Å. The host's other largest moves are Ga by 0.53 Å, Ga by 0.52 Å, Ga by 0.35 Å and Ga by 0.32 Å.", "nearest_atoms_Å": ["Ga -1.15 -1.62 -0.11", "O 1.15 1.62 0.11", "Ga 0.12 2.55 -1.29", "Ga 2.56 2.56 1.14", "Ga 0.06 0.20 0.98", "Ga -0.01 -3.11 -1.62", "Ga -2.87 -2.92 1.16", "Ga -3.10 -0.05 -1.73", "Ga 3.10 -0.56 -1.92"]}, "Bader_charges_and_volumes_in_HSE06": "O -1.32 e and 17.4 Å³; Ga +0.05 e and 24.3 Å³; the perfect host's As -0.81 e and 29.4 Å³; the perfect host's Ga +0.81 e and 16.5 Å³", "elastic_dipole_eV": {"HSE06": [-2.2, -1.5, -3.7, 7.5, -6.9, -3.2], "DD-r²SCAN": [-1.8, -2.9, -7.9, 9.0, -5.4, -4.0], "r²SCAN": [-2.1, -2.6, -7.9, 8.0, -5.2, -3.9]}, "relaxation_volume_Å3": {"HSE06": -5.5, "DD-r²SCAN": -8.9, "r²SCAN": -9.3}, "relaxation_volume_with_the_Fermi_level_at_the_conduction_band_Å3": {"HSE06": 13.4, "DD-r²SCAN": 9.2, "r²SCAN": 8.5}, "slopes_of_the_formation_energy": {"meV_per_%_of_biaxial_strain": {"(0 0 1)": {"HSE06": 6, "DD-r²SCAN": -20, "r²SCAN": -22}, "(0 1 0)": {"HSE06": 46, "DD-r²SCAN": 71, "r²SCAN": 78}, "(1 0 0)": {"HSE06": 33, "DD-r²SCAN": 93, "r²SCAN": 88}}, "meV_per_%_of_strain_under_uniaxial_stress": {"[1 1 0]": {"HSE06": 36, "DD-r²SCAN": 30, "r²SCAN": 29}, "[1 -1 0]": {"HSE06": -30, "DD-r²SCAN": -50, "r²SCAN": -50}, "[1 0 -1]": {"HSE06": -48, "DD-r²SCAN": -20, "r²SCAN": -14}, "[0 1 1]": {"HSE06": -60, "DD-r²SCAN": -45, "r²SCAN": -39}, "[0 1 -1]": {"HSE06": 93, "DD-r²SCAN": 137, "r²SCAN": 125}, "[1 0 1]": {"HSE06": 93, "DD-r²SCAN": 90, "r²SCAN": 91}}}}, {"charge": 0, "net_spin_μB": 1, "structure_in_HSE06": {"point_group_within_0.04_Å": "1", "in_words": "One O has 3 Ga at 1.96 to 2.03 Å, and lies 0.56 Å from a site of As, which in the perfect crystal has 4 neighbours at a mean 2.46 Å. One Ga has 4 Ga at 2.39 to 2.52 Å, and lies 0.21 Å from a site of As, which in the perfect crystal has 4 neighbours at a mean 2.46 Å. The host's other largest moves are Ga by 0.52 Å, Ga by 0.47 Å and Ga by 0.33 Å. The largest moments, in μB, are 0.22 on Ga and 0.18 on Ga.", "nearest_atoms_Å": ["Ga -1.21 -1.58 -0.15", "O 1.21 1.58 0.15", "Ga 2.60 2.52 1.18", "Ga 0.16 2.50 -1.26", "Ga 0.13 0.10 1.02", "Ga 0.02 -3.12 -1.50", "Ga -2.77 -2.96 1.21", "Ga -2.88 -0.24 -1.49", "Ga 3.15 -0.58 -1.86"]}, "Bader_charges_and_volumes_in_HSE06": "O -1.32 e and 17.5 Å³; Ga +0.00 e and 22.9 Å³", "elastic_dipole_eV": {"HSE06": [-3.7, -3.1, -5.2, 6.1, -5.4, -4.0], "DD-r²SCAN": [-4.3, -3.7, -5.7, 5.9, -5.3, -3.8], "r²SCAN": [-4.3, -3.6, -5.8, 5.6, -5.1, -3.8]}, "relaxation_volume_Å3": {"HSE06": -8.9, "DD-r²SCAN": -9.8, "r²SCAN": -10.1}, "slopes_of_the_formation_energy": {"meV_per_%_of_biaxial_strain": {"(0 0 1)": {"HSE06": 24, "DD-r²SCAN": 31, "r²SCAN": 29}, "(0 1 0)": {"HSE06": 63, "DD-r²SCAN": 69, "r²SCAN": 70}, "(1 0 0)": {"HSE06": 51, "DD-r²SCAN": 57, "r²SCAN": 57}}, "meV_per_%_of_strain_under_uniaxial_stress": {"[1 1 0]": {"HSE06": 52, "DD-r²SCAN": 54, "r²SCAN": 52}, "[1 -1 0]": {"HSE06": -29, "DD-r²SCAN": -23, "r²SCAN": -24}, "[1 0 -1]": {"HSE06": -24, "DD-r²SCAN": -20, "r²SCAN": -17}, "[0 1 1]": {"HSE06": -37, "DD-r²SCAN": -32, "r²SCAN": -29}, "[0 1 -1]": {"HSE06": 87, "DD-r²SCAN": 89, "r²SCAN": 85}, "[1 0 1]": {"HSE06": 86, "DD-r²SCAN": 88, "r²SCAN": 86}}}}, {"charge": -1, "net_spin_μB": 0, "structure_in_HSE06": {"point_group_within_0.04_Å": "m", "in_words": "One O has 3 Ga at 2.00 to 2.02 Å, and lies 0.55 Å from a site of As, which in the perfect crystal has 4 neighbours at a mean 2.46 Å. One Ga has 4 Ga at 2.36 to 2.42 Å, and lies on a site of As, which in the perfect crystal has 4 neighbours at a mean 2.46 Å. The host's other largest moves are Ga by 0.40 Å, Ga by 0.36 Å, Ga by 0.32 Å and Ga by 0.32 Å.", "nearest_atoms_Å": ["O 1.58 -0.11 1.58", "Ga -1.58 0.11 -1.58", "Ga 2.56 1.34 2.56", "Ga 0.12 -1.10 2.55", "Ga 2.55 -1.10 0.12", "Ga -0.41 1.79 -0.41", "Ga -0.16 -1.17 -2.97", "Ga -2.97 -1.17 -0.16", "Ga -2.91 1.65 -2.91"]}, "Bader_charges_and_volumes_in_HSE06": "O -1.31 e and 17.4 Å³; Ga -0.04 e and 21.9 Å³", "elastic_dipole_eV": {"HSE06": [-5.7, -3.2, -5.7, -3.8, 1.9, -3.8], "DD-r²SCAN": [-6.3, -3.8, -6.3, -3.7, 1.8, -3.7], "r²SCAN": [-6.2, -3.7, -6.2, -3.6, 1.7, -3.6]}, "relaxation_volume_Å3": {"HSE06": -10.8, "DD-r²SCAN": -11.7, "r²SCAN": -11.9}, "relaxation_volume_with_the_Fermi_level_at_the_conduction_band_Å3": {"HSE06": -29.7, "DD-r²SCAN": -29.9, "r²SCAN": -29.7}, "slopes_of_the_formation_energy": {"meV_per_%_of_biaxial_strain": {"(0 0 1), (1 0 0)": {"HSE06": 41, "DD-r²SCAN": 47, "r²SCAN": 46}, "(0 1 0)": {"HSE06": 87, "DD-r²SCAN": 95, "r²SCAN": 93}}, "meV_per_%_of_strain_under_uniaxial_stress": {"[1 1 0], [0 1 1]": {"HSE06": 59, "DD-r²SCAN": 61, "r²SCAN": 59}, "[1 -1 0], [0 1 -1]": {"HSE06": -19, "DD-r²SCAN": -15, "r²SCAN": -14}, "[1 0 -1]": {"HSE06": 62, "DD-r²SCAN": 65, "r²SCAN": 62}, "[1 0 1]": {"HSE06": 24, "DD-r²SCAN": 28, "r²SCAN": 29}}}}], "levels": [{"transition": "(+1/0)", "above_the_valence_band_eV": {"HSE06": 0.32, "DD-r²SCAN": 0.24, "r²SCAN": 0.1}, "growth_of_its_distance_from_the_valence_band_meV_per_GPa": {"HSE06": -21, "DD-r²SCAN": -6, "r²SCAN": -5}, "growth_of_its_distance_from_the_conduction_band_meV_per_GPa": {"HSE06": 139, "DD-r²SCAN": 119, "r²SCAN": 116}}, {"transition": "(0/-1)", "above_the_valence_band_eV": {"HSE06": 0.5, "DD-r²SCAN": 0.47, "r²SCAN": 0.29}, "growth_of_its_distance_from_the_valence_band_meV_per_GPa": {"HSE06": -12, "DD-r²SCAN": -12, "r²SCAN": -12}, "growth_of_its_distance_from_the_conduction_band_meV_per_GPa": {"HSE06": 130, "DD-r²SCAN": 125, "r²SCAN": 122}}], "agreement_of_the_methods": "Each of the defect's volumes and slopes has 3 methods. Of the 33 that aren't close to zero, they differ on the sign of 1 (the biaxial slope for the charge +1 on (0 0 1)), and their range is a median 18% of the largest size. They agree on the order of the charges' volumes.", "series_in_HSE06": {"hydrostatic_pressure": {"volume_change_%": [-1.5, 0.0, 1.5], "pressure_GPa": [1.12, 0.0, -1.04], "band_gap_eV": [1.413, 1.285, 1.158], "charge_+1": {"change_in_formation_energy_meV": [-45, 0, 31], "the_same_at_the_conduction_band_meV": [83, 0, -96], "mean_distance_from_O_to_its_3_nearest_Ga_Å": [1.975, 1.983, 1.989], "mean_distance_from_Ga_to_its_3_nearest_Ga_Å": [2.443, 2.448, 2.459]}, "charge_0": {"change_in_formation_energy_meV": [-65, 0, 55], "mean_distance_from_O_to_its_3_nearest_Ga_Å": [1.985, 1.991, 1.998], "mean_distance_from_Ga_to_its_4_nearest_Ga_Å": [2.451, 2.465, 2.48]}, "charge_-1": {"change_in_formation_energy_meV": [-79, 0, 68], "mean_distance_from_O_to_its_3_nearest_Ga_Å": [2.004, 2.012, 2.02], "mean_distance_from_Ga_to_its_4_nearest_Ga_Å": [2.368, 2.378, 2.388]}, "(+1/0)_above_the_valence_band_eV": [0.296, 0.317, 0.34], "(0/-1)_above_the_valence_band_eV": [0.483, 0.497, 0.51]}, "biaxial_strain_on_(0 0 1)_unless_another_is_named": {"strain_%": [-2.0, -1.0, 0.0, 1.0, 2.0], "stress_GPa": [-2.67, -1.29, 0.0, 1.2, 2.32], "volume_change_per_unit_strain": 1.15, "band_gap_eV": [1.393, 1.343, 1.285, 1.115, 0.947], "rise_of_the_valence_top_beyond_its_mean_slope_meV": [83, 39, 0, 72, 139], "what_spin–orbit_coupling_would_add_to_that_rise_meV": [1, 0, 0, -30, -49], "charge_+1": {"plane": ["(0 1 0)", "(0 1 0)", null, "(0 0 1)", "(0 0 1)"], "change_in_formation_energy_meV": [-111, -30, 0, 54, 55], "the_same_at_the_conduction_band_meV": [-3, 28, 0, -117, -284], "mean_distance_from_O_to_its_3_nearest_Ga_Å": [1.97, 1.976, 1.983, 1.985, 1.988], "mean_distance_from_Ga_to_its_3_nearest_Ga_Å": [2.449, 2.444, 2.448, 2.537, 2.751]}, "charge_0": {"plane": ["(0 1 0)", "(0 1 0)", null, "(0 0 1)", "(0 0 1)"], "change_in_formation_energy_meV": [-183, -77, 0, 12, 4], "mean_distance_from_O_to_its_3_nearest_Ga_Å": [1.98, 1.985, 1.991, 1.996, 2.002], "mean_distance_from_Ga_to_its_4_nearest_Ga_Å": [2.444, 2.454, 2.465, 2.476, 2.487]}, "charge_-1": {"plane": ["(0 1 0)", "(0 1 0)", null, "(0 0 1)", "(0 0 1)"], "change_in_formation_energy_meV": [-297, -136, 0, -38, -88], "mean_distance_from_O_to_its_3_nearest_Ga_Å": [1.998, 2.005, 2.012, 2.017, 2.024], "mean_distance_from_Ga_to_its_4_nearest_Ga_Å": [2.368, 2.373, 2.378, 2.387, 2.397]}, "(+1/0)_above_the_valence_band_eV": [0.245, 0.27, 0.317, 0.275, 0.267], "(0/-1)_above_the_valence_band_eV": [0.383, 0.438, 0.497, 0.447, 0.405]}, "uniaxial_stress_along_[1 1 0]_unless_another_is_named": {"strain_%": [-1.0, 0.0, 1.0], "stress_GPa": [-1.25, 0.0, 1.19], "volume_change_per_unit_strain": 0.56, "band_gap_eV": [1.271, 1.285, 1.201], "rise_of_the_valence_top_beyond_its_mean_slope_meV": [60, 0, 34], "what_spin–orbit_coupling_would_add_to_that_rise_meV": [-25, 0, -7], "charge_+1": {"direction": ["[0 1 -1]", null, "[0 1 1]"], "change_in_formation_energy_meV": [-89, 0, -30], "the_same_at_the_conduction_band_meV": [-103, 0, -114], "mean_distance_from_O_to_its_3_nearest_Ga_Å": [1.976, 1.983, 1.983], "mean_distance_from_Ga_to_its_3_nearest_Ga_Å": [2.512, 2.448, 2.455]}, "charge_0": {"direction": ["[0 1 -1]", null, "[0 1 1]"], "change_in_formation_energy_meV": [-96, 0, -43], "mean_distance_from_O_to_its_3_nearest_Ga_Å": [1.987, 1.991, 1.992], "mean_distance_from_Ga_to_its_4_nearest_Ga_Å": [2.459, 2.465, 2.472]}, "charge_-1": {"direction": ["[1 0 -1]", null, "[1 -1 0]"], "change_in_formation_energy_meV": [-124, 0, -58], "mean_distance_from_O_to_its_3_nearest_Ga_Å": [2.006, 2.012, 2.012], "mean_distance_from_Ga_to_its_4_nearest_Ga_Å": [2.374, 2.378, 2.383]}, "(+1/0)_above_the_valence_band_eV": [0.31, 0.317, 0.304], "(0/-1)_above_the_valence_band_eV": [0.469, 0.497, 0.482]}}, "run_times": ["r²SCAN relaxation and search for lower states of the perfect supercell, in the DFT code (256 atoms): 332 s on 32 vCPUs (AMD EPYC).", "r²SCAN relaxation, in the DFT code, 2 runs (256 atoms): 308 to 700 s each on 32 vCPUs (AMD EPYC 9755).", "HSE06 relaxation and search for lower states of the perfect supercell, in the DFT code (256 atoms): 126 s on one H200.", "HSE06 relaxation, in the DFT code, 2 runs (256 atoms): 56 to 60 s each on one H100.", "HSE06 relaxation and search for lower states, in the DFT code, 3 runs (256 atoms): 136 to 155 s each on one H100.", "HSE06 relaxations and searches for lower states under strain of the perfect supercell, in the DFT code, 2 runs (256 atoms): 252 to 480 s each on one H100.", "HSE06 relaxations and searches for lower states under strain of the perfect supercell, in the DFT code, 5 runs (256 atoms): 241 to 459 s each on one H200.", "HSE06 relaxations and searches for lower states under strain, in the DFT code, 3 runs (256 atoms): 1,033 to 1,223 s each on one H100.", "DD-r²SCAN relaxation and search for lower states of the perfect supercell, in the DFT code (256 atoms): 180 s on one H100.", "DD-r²SCAN relaxation and search for lower states, in the DFT code, 3 runs (256 atoms): 163 to 275 s each on one H100.", "r²SCAN relaxation and search for lower states, in the DFT code, 3 runs (256 atoms): 677 to 1,647 s each on 32 vCPUs (AMD EPYC 9755, Intel Xeon 6975P-C)."]}